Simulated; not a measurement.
{"property": "segregation of a dopant, solute or vacancy to a planar fault", "host": "AlP", "host_structure": "zinc-blende", "fault": "intrinsic stacking fault on (1 1 1)", "guest": "B on a site of Al, neutral", "series": ["Guests on sites of Al at the intrinsic stacking fault on (1 1 1) in zinc-blende AlP"], "definition": "A segregation energy is that of the cell with the guest at a site, less that with it at the reference, 12.3 Å from the fault's middle. A negative one means that the fault binds the guest. The record is for this charge alone, which needn't be the stable one.", "method": "r²SCAN in VASP 6.6.1, with plane waves and PAW, in a fixed periodic cell of 192 sites, in which the faults lie 25 Å apart and the guest 13.4 Å from its images. The learned potential PET-MAD, which knows no charge, relaxed 24 starts, with the guest or its neighbours pushed off each site. r²SCAN relaxed every atom, from each ideal site, shaken and without symmetry. It took the PAW files P, Al and B, and our own optimiser moved the atoms. Any Bader charges are critic2's, on VASP's grid, and any moments are within the PAW spheres. The plane waves had a cutoff of 400 eV, with Gaussian smearing of 0.01 eV, and energies are taken to zero width. The k-mesh was 2×2×1, shifted off Γ. Each final structure was run with and without spin, unless it had closed shells and a gap of over 0.4 eV, and the lower state kept. HSE06 and PBEsol repeated the main sites as single points on r²SCAN's structures, at 400 and 400 eV. The structures were scaled by 1.000 for PBEsol, which brings the pure host to that functional's own volume. HSE06 began from r²SCAN's spin, at the one k-point (¼, ¼, ¼) and with a coarser grid for the orbitals, and its energies add r²SCAN's change from those to its own mesh and grid. There is no spin–orbit coupling, and no vibration or temperature. Neighbours are listed out to 2.89 Å, or to 1.22 times the nearest one's distance if that is more. The clean fault's and the perfect crystal's values are from smaller cells, with their own meshes and cutoffs.", "known_errors": "No segregation energy has been checked against a measurement. Wider or longer cells moved ten guests' energies by 0.003 eV (3%) on average, and at most by 0.019. A search with about three times the starts, and harder shakes, changed one of 32 cases drawn at random by over 0.01 eV: an interstitial H, by 0.08. None of those guests had a lone pair. Any checks and tests that are quoted were made in another program, our DFT code, on like cells. On 33 cases in semiconductors, the two programs' segregation energies differed on average by 0.005 eV (2%) in r²SCAN and 0.004 (2%) in HSE06, and at most by 0.04 of 1.5 eV.", "segregation_energy_on_the_site_nearest_the_fault's_middle_eV": {"r2SCAN": 0.033, "HSE06": 0.026, "PBEsol": 0.022}, "agreement": "The methods agree on the sign. They span 0.011, or 41% of their mean size.", "lowest_site_near_the_fault": {"height_ang": 3.56, "segregation_energy_eV": {"r2SCAN": -0.012, "HSE06": -0.014, "PBEsol": -0.016}}, "sites": [{"height_ang": 0.4, "segregation_energy_eV": {"r2SCAN": 0.033, "HSE06": 0.026, "PBEsol": 0.022}, "r2SCAN": {"without_the_guest": {"stacking": "hexagonal", "neighbours_ang": "3 P at 2.371, 1 P at 2.377"}, "neighbours_ang": "3 P at 2.076, 1 P at 2.089", "move_off_the_site_ang": 0.0, "bader_charge_e": 0.5, "gap_on_a_mesh_that_misses_the_band_edges_eV": 2.22}}, {"height_ang": -2.77, "segregation_energy_eV": {"r2SCAN": 0.053, "HSE06": 0.048, "PBEsol": 0.047}, "r2SCAN": {"without_the_guest": {"stacking": "hexagonal", "neighbours_ang": "3 P at 2.371, 1 P at 2.377"}, "neighbours_ang": "3 P at 2.079, 1 P at 2.094", "move_off_the_site_ang": 0.0, "bader_charge_e": 0.5, "gap_on_a_mesh_that_misses_the_band_edges_eV": 2.22}}, {"height_ang": 3.56, "segregation_energy_eV": {"r2SCAN": -0.012, "HSE06": -0.014, "PBEsol": -0.016}, "r2SCAN": {"without_the_guest": {"stacking": "cubic", "neighbours_ang": "4 P at 2.369"}, "neighbours_ang": "1 P at 2.071, 3 P at 2.077", "move_off_the_site_ang": 0.01, "bader_charge_e": 0.5, "gap_on_a_mesh_that_misses_the_band_edges_eV": 2.22}}, {"height_ang": -5.94, "segregation_energy_eV": {"r2SCAN": 0.008}, "r2SCAN": {"without_the_guest": {"stacking": "cubic", "neighbours_ang": "4 P at 2.369"}, "neighbours_ang": "4 P at 2.079", "move_off_the_site_ang": 0.01, "bader_charge_e": 0.5, "gap_on_a_mesh_that_misses_the_band_edges_eV": 2.22}}, {"height_ang": 9.88, "segregation_energy_eV": {"r2SCAN": 0.0}, "r2SCAN": {"without_the_guest": {"stacking": "cubic", "neighbours_ang": "4 P at 2.369"}, "neighbours_ang": "1 P at 2.075, 3 P at 2.080", "move_off_the_site_ang": 0.0, "bader_charge_e": 0.5, "gap_on_a_mesh_that_misses_the_band_edges_eV": 2.22}}, {"height_ang": -12.26, "role": "the reference", "stands_at_eV": 0.0, "r2SCAN": {"without_the_guest": {"stacking": "cubic", "neighbours_ang": "4 P at 2.369"}, "neighbours_ang": "1 P at 2.074, 3 P at 2.080", "move_off_the_site_ang": 0.0, "bader_charge_e": 0.5, "gap_on_a_mesh_that_misses_the_band_edges_eV": 2.22}}], "change_in_the_fault's_energy_for_each_percent_of_those_sites_mJ_per_m2": {"about": "It's an estimate for dilute guests spread at random, with no segregation. One part sums the energies on the 4 atomic planes of Al nearest the fault, and is uncertain by about 0.2, from the reference alone. The other is from the fault's own stress, as each per cent changes the lattice by −0.167%, taken as alike along all axes.", "r2SCAN": 0.2, "its_parts": {"from_the_sites": 1.0, "from_the_lattice": -0.8}}, "relaxation_volume_at_the_reference_from_the_cell's_pressure_r2SCAN_ang3": -20.5, "clean_fault_r2SCAN": {"energy_mJ_per_m2": 22.9, "expansion_along_the_normal_ang": 0.022, "volume_for_each_site_ang3": 20.5}, "perfect_crystal_r2SCAN": {"space_group": "F-43m (216)", "unstrained_cell_to_which_the_indices_refer": {"a_ang": 5.472, "b_ang": 5.472, "c_ang": 5.472, "alpha": 90.0, "beta": 90.0, "gamma": 90.0}, "bulk_modulus_at_fixed_shape_and_sites_GPa": 91, "unstrained_gap_on_its_own_denser_mesh_eV": 1.92}, "structures_r2SCAN": {"about": "The atoms are those nearest the guest, in Å from it, with z along the fault's normal.", "cell_ang": [[11.608, -6.702, 0.0], [0.0, 13.404, 0.0], [0.0, 0.0, 25.297]], "at_a_height_of_0.4_ang": ["B 0.000 0.000 0.000", "P -1.693 -0.979 -0.695", "P 0.000 1.956 -0.695", "P 1.694 -0.979 -0.695", "P 0.002 0.000 2.089", "Al -3.784 0.016 0.007", "Al -1.895 -1.095 3.089", "Al 1.908 3.269 0.007", "Al 3.785 0.016 0.007", "Al -1.907 3.269 0.007", "Al -1.878 -3.287 0.007", "Al 1.879 -3.287 0.007", "Al 0.001 2.190 3.089", "Al 0.000 2.179 -3.099", "Al 1.898 -1.095 3.089", "Al -1.887 -1.091 -3.099", "Al 1.887 -1.091 -3.099", "P 0.000 -0.001 -3.990"], "at_the_reference": ["B 0.000 0.000 0.000", "P -0.001 0.000 2.074", "P 1.698 0.981 -0.692", "P -0.001 -1.961 -0.692", "P -1.699 0.980 -0.692", "Al 1.896 -1.095 3.076", "Al -0.001 2.190 3.076", "Al -1.898 -1.095 3.076", "Al 1.883 1.088 -3.090", "Al -0.001 -2.175 -3.090", "Al -1.885 1.088 -3.091", "Al 1.884 3.285 0.001", "Al 3.787 -0.010 0.000", "Al 1.902 -3.275 0.000", "Al -1.886 3.284 0.000", "Al -1.903 -3.275 0.000", "Al -3.788 -0.010 0.000"]}, "run_times": ["r²SCAN relaxation of the perfect crystal, in VASP (2 atoms): 87 s on 16 vCPUs (Intel Xeon).", "r²SCAN relaxation of a fault, with single points of it and of the perfect crystal, in VASP (16 atoms): 332 s on 32 vCPUs (AMD EPYC).", "a search of a guest's sites and forms on the learned potential PET-MAD (192 atoms): 96 s on 16 vCPUs (AMD EPYC).", "r²SCAN runs of the wide cell without a guest, in VASP, 2 runs (192 atoms): 557 to 2,170 s each on 32 vCPUs (AMD EPYC).", "r²SCAN relaxation and single point of a guest at one site, in VASP, 6 runs (192 atoms): 1,841 to 3,225 s each on 32 vCPUs (AMD EPYC).", "HSE06 single points on r²SCAN's structures, in VASP, 4 runs (192 atoms): 1,511 to 3,300 s each on 32 vCPUs (AMD EPYC, Intel Xeon).", "PBEsol search for the perfect crystal's volume, in VASP (2 atoms): 7 s on 16 vCPUs (Intel Xeon).", "PBEsol single points on r²SCAN's structures, in VASP, 4 runs (192 atoms): 226 to 301 s each on 32 vCPUs (AMD EPYC, Intel Xeon)."]}